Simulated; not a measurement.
{"title": "Ordered monolayers of R–SO₃H (R = octadecyl) on bare β-Ga₂O₃(010), rebuilt into ridges", "method": "Plane-wave PAW DFT in VASP 6.6.1, at 0 K with no vibrations. rev-vdW-DF2 relaxed the structures, and r²SCAN+rVV10, optB88-vdW and BEEF-vdW are single points on those. The three vdW-DFs use VASP's recommended PAW datasets at 500 eV, and r²SCAN+rVV10 harder ones at 600 eV. The single points have real-space projectors, a dipole correction and on a metal a finer mesh of k-points than the relaxations. Smearing is Gaussian, of 0.15 eV on a metal and otherwise 0.03, and energies are extrapolated to none. At each density, rigid molecules with extended chains were packed from random starts, the learned potential PET-MAD-S with D3 relaxed and varied the best of those, and DFT relaxed the lowest few. The free molecule is the lowest of up to four conformers, with its chain extended. A second search on the potential began from the lowest arrangements of the heads and their protons that it had found with ethyl tails.", "known_errors": "This kind of calculation missed our marks against measured monolayers, each of which was compared at its measured density, or else at the one with the lowest energy per molecule. For 33 layers the change of work function was off by 0.5 to 0.6 eV (69 to 87%, by the functional), mostly too negative, which is about as poor as guessing one value. Only 8 of those were measured from a clean face, and there rev-vdW-DF2 was off by 0.4 eV (56%). The tilts of 22 were off by 23° (109%), mostly too large. The thicknesses of 13 were off by 18%, and the densities of 18 by 19%, both mostly too small. The energies are unchecked. A second, harder search of 55 random layers found a packing over 0.1 eV lower for 3 of them, by up to 0.3 eV (16%). It moved their changes of work function, which depend strongly on the packing, by about 0.14 eV (12%) on average, and by up to 1.6 eV. Finer k-points moved 16 layers' energies by at most 0.02 eV (0.3% on average). The layer is a perfect crystal with at most three molecules in its cell, on a perfect face. So small a cell can space the heads unevenly, which overstates a layer's crowding. A real layer has disordered chains, domains and pinholes, and may rebuild the face, as thiolates do on Cu, Ag and Au by binding adatoms. The search started from the stated form of the head, with acidic protons free to move, so another form may be lower. No barrier to forming the layer, or to its falling apart, was calculated. The energies leave out the entropy that a gas loses on binding, and any solvent, so they don't by themselves say which density forms. ", "face": {"name": "bare β-Ga₂O₃(010), rebuilt into ridges", "made": "The slab was cut from the bulk crystal, with 6 planes, of which the lowest 2 are held. Its back is bare and relaxed. A wide search with a learned potential then found this form, in which a quarter of the top plane's Ga, each with two O, have moved on top of the rest, in rows, so that no Ga on that side has only three O. In rev-vdW-DF2, in our DFT code and a larger cell, it's 0.9 eV per nm² lower than the relaxed cut. It keeps the lattice constants of r²SCAN+rVV10, and was relaxed again in each layer's own cell.", "caveat": "A layer may bind the face as it was cut so much more strongly as to undo this form, which the search didn't try."}, "molecule": {"formula": "C₁₈H₃₈O₃S", "smiles": "OS(=O)(=O)CCCCCCCCCCCCCCCCCC", "R": "octadecyl"}, "equation": "R–SO₃H → RSO₃* + H*", "notation": "* marks what is on the face, and a negative energy is downhill from the clean face and the gas. The H* is on one of the face's anions. A tilt is from the face's normal, and the thickness runs from the clean face's highest atom to each molecule's highest, both other than H, and is averaged over the cell's molecules. The change of work function is that of the vacuum level over the face, against that under the slab. It leaves out band bending.", "layers": [{"molecules_per_nm²": 4.37, "area_per_molecule_Å²": 22.9, "molecules_in_the_cell": 3, "k_points": "2×3", "energy_of_the_equation_per_molecule_eV": {"rev-vdW-DF2": -3.6, "r²SCAN+rVV10": -3.93, "optB88-vdW": -4.37, "BEEF-vdW": -3.04}, "energy_per_area_in_rev-vdW-DF2_eV_per_nm²": -15.7, "change_of_work_function_eV": {"rev-vdW-DF2": -2.15, "r²SCAN+rVV10": -2.18, "optB88-vdW": -2.15, "BEEF-vdW": -2.1}, "tilt_of_each_tail_degrees": [34, 35, 35], "thickness_Å": 20.2, "gauche_bonds_within_the_cell's_tails": 0, "each_molecule's_bonds_to_the_face_Å": ["O–Ga 1.98, O–Ga 2.17", "O–Ga 2.11, O–Ga 2.18, O–Ga 2.24", "O–Ga 2.02, O–Ga 2.18"], "packings_relaxed_with_the_potential": 479, "DFT's_other_packings_above_it_eV_per_molecule": [0.01, 0.02, 0.02]}, {"molecules_per_nm²": 2.91, "area_per_molecule_Å²": 34.4, "molecules_in_the_cell": 2, "k_points": "2×3", "energy_of_the_equation_per_molecule_eV": {"rev-vdW-DF2": -4.15, "r²SCAN+rVV10": -4.6, "optB88-vdW": -4.94, "BEEF-vdW": -3.52}, "energy_per_area_in_rev-vdW-DF2_eV_per_nm²": -12.1, "change_of_work_function_eV": {"rev-vdW-DF2": -2.62, "r²SCAN+rVV10": -2.68, "optB88-vdW": -2.63, "BEEF-vdW": -2.59}, "tilt_of_each_tail_degrees": [59, 58], "thickness_Å": 13.0, "gauche_bonds_within_the_cell's_tails": 0, "each_molecule's_bonds_to_the_face_Å": ["O–Ga 2.13, O–Ga 2.18", "O–Ga 2.09"], "packings_relaxed_with_the_potential": 479, "DFT's_other_packings_above_it_eV_per_molecule": [0.03, 0.03]}, {"molecules_per_nm²": 1.46, "area_per_molecule_Å²": 68.7, "molecules_in_the_cell": 1, "k_points": "2×3", "energy_of_the_equation_per_molecule_eV": {"rev-vdW-DF2": -4.27, "r²SCAN+rVV10": -4.92, "optB88-vdW": -5.01, "BEEF-vdW": -3.58}, "energy_per_area_in_rev-vdW-DF2_eV_per_nm²": -6.2, "change_of_work_function_eV": {"rev-vdW-DF2": -2.14, "r²SCAN+rVV10": -2.2, "optB88-vdW": -2.15, "BEEF-vdW": -2.13}, "tilt_of_each_tail_degrees": [75], "thickness_Å": 6.8, "gauche_bonds_within_the_cell's_tails": 0, "each_molecule's_bonds_to_the_face_Å": ["O–Ga 2.12, O–Ga 2.18"], "packings_relaxed_with_the_potential": 236, "DFT's_other_packings_above_it_eV_per_molecule": [0.01, 0.14], "notes_on_the_results": {"doubts": ["One of the face's Ga has moved by 1.1 Å under the layer, and the values include that change of the face."]}}], "between_the_densities": {"molecules_per_nm²_with_the_lowest_energy_per_molecule": {"rev-vdW-DF2": 1.46, "r²SCAN+rVV10": 1.46, "optB88-vdW": 1.46, "BEEF-vdW": 1.46}, "one_density_is_within_0.05_eV_of_the_lowest_in_every_method": true, "energy_of_each_added_molecule_eV": {"from 1.46 to 2.91 per nm²": {"rev-vdW-DF2": -4.0, "r²SCAN+rVV10": -4.3, "optB88-vdW": -4.9, "BEEF-vdW": -3.5}, "from 2.91 to 4.37 per nm²": {"rev-vdW-DF2": -2.5, "r²SCAN+rVV10": -2.6, "optB88-vdW": -3.2, "BEEF-vdW": -2.1}}, "note": "An added molecule's energy is a small difference between two layers, which magnifies their errors several times."}, "structure_of_one_layer": {"molecules_per_nm²": 4.37, "cell_Å": [[2.884, 11.854, 0.0], [-5.797, 0.0, 0.0], [0.0, 0.0, 54.0]], "atoms_Å": ["Ga -2.88 7.38 1.37 held", "Ga -0.05 4.48 1.37 held", "Ga 1.46 10.06 1.40 held", "Ga -4.38 1.80 1.40 held", "O -1.26 7.88 1.00 held", "O -1.66 3.98 1.00 held", "O 1.37 8.22 1.04 held", "O -4.30 3.64 1.04 held", "O -4.34 0.07 1.01 held", "O 1.42 11.79 1.01 held", "Ga -1.46 0.98 2.49 held", "Ga -1.47 10.88 2.49 held", "Ga -2.79 4.06 2.47 held", "Ga -0.13 7.80 2.47 held", "O 0.07 2.01 2.72 held", "O -2.99 9.85 2.72 held", "O -2.98 2.07 2.68 held", "O 0.05 9.79 2.68 held", "O 0.10 5.85 2.57 held", "O -3.03 6.01 2.57 held", "Ga -2.95 6.93 4.23", "Ga 0.03 4.93 4.21", "Ga 1.56 9.95 4.28", "Ga -4.46 1.89 4.21", "O -1.31 7.77 4.10", "O -1.62 4.11 4.10", "O 1.29 7.96 4.16", "O -4.21 3.91 4.14", "O -1.43 11.82 4.16", "O -1.48 0.02 4.15", "Ga -1.45 1.02 5.72", "Ga -1.42 10.80 5.74", "Ga -2.76 4.07 5.64", "Ga -0.18 7.82 5.64", "O 0.10 2.03 5.70", "O -3.01 2.10 5.63", "O 0.14 9.74 5.70", "O 0.08 5.92 5.77", "O -2.97 5.97 5.82", "Ga -2.86 6.90 7.46", "Ga -0.03 4.92 7.34", "Ga 1.62 9.98 7.30", "Ga -4.37 1.90 7.07", "O -1.27 7.83 7.24", "O -1.58 3.95 7.20", "O -1.45 11.88 7.23", "Ga -2.78 3.73 8.72", "Ga -2.93 0.03 8.62", "Ga -1.68 5.90 10.36", "Ga -0.14 8.18 8.78", "O -4.30 3.85 7.31", "O 0.07 6.03 8.91", "O -2.98 5.70 8.91", "O 1.45 8.03 7.52", "O -3.00 9.83 5.77", "O -1.51 0.01 7.24", "O -3.19 1.91 8.57", "O -1.36 4.00 10.09", "O 0.20 10.01 8.65", "O -1.67 7.80 9.94", "O -0.64 8.81 12.39", "S 0.23 7.75 11.94", "O 0.96 8.03 10.65", "O -0.45 6.39 11.84", "C 1.49 7.59 13.20", "C 1.05 6.87 14.47", "C 2.23 6.91 15.46", "C 2.05 6.06 16.71", "C 3.28 6.17 17.63", "C 3.24 5.29 18.87", "C 4.48 5.47 19.75", "C 4.51 4.58 20.99", "C 5.76 4.79 21.85", "C 5.81 3.89 23.09", "C 7.05 4.11 23.94", "C 7.11 3.21 25.18", "C 8.35 3.43 26.04", "C 8.42 2.53 27.26", "C 9.65 2.76 28.13", "C 9.72 1.85 29.36", "C 10.96 2.08 30.22", "C 11.04 1.15 31.43", "H 1.73 8.65 13.41", "H 2.36 7.10 12.75", "H 0.79 5.83 14.23", "H 0.16 7.36 14.91", "H 2.42 7.96 15.76", "H 3.14 6.57 14.93", "H 1.14 6.37 17.26", "H 1.90 5.00 16.43", "H 4.18 5.93 17.04", "H 3.39 7.23 17.94", "H 2.33 5.50 19.46", "H 3.17 4.22 18.56", "H 4.54 6.53 20.07", "H 5.39 5.29 19.14", "H 4.46 3.51 20.67", "H 3.61 4.76 21.60", "H 5.80 5.85 22.17", "H 6.66 4.62 21.24", "H 4.90 4.07 23.70", "H 5.76 2.83 22.77", "H 7.10 5.17 24.26", "H 7.96 3.95 23.33", "H 6.20 3.38 25.79", "H 7.07 2.15 24.86", "H 8.39 4.49 26.36", "H 9.26 3.27 25.42", "H 7.50 2.68 27.88", "H 8.39 1.47 26.94", "H 9.68 3.82 28.46", "H 10.56 2.61 27.52", "H 9.70 0.79 29.03", "H 8.81 2.00 29.98", "H 11.86 1.94 29.59", "H 10.99 3.14 30.55", "H 11.04 0.10 31.11", "H 10.17 1.30 32.09", "H 11.95 1.33 32.02", "O 4.20 11.92 10.06", "S 2.89 11.23 10.08", "O 2.86 10.10 9.10", "O 1.75 12.17 9.93", "C 2.75 10.55 11.73", "C 3.54 11.38 12.74", "C 3.53 10.72 14.13", "C 4.81 11.00 14.92", "C 4.87 10.22 16.23", "C 6.21 10.36 16.97", "C 6.26 9.55 18.26", "C 7.58 9.69 19.02", "C 7.63 8.86 20.30", "C 8.93 9.03 21.09", "C 8.98 8.19 22.36", "C 10.26 8.36 23.17", "C 10.29 7.52 24.44", "C 11.58 7.69 25.26", "C 11.60 6.85 26.54", "C 12.87 7.04 27.36", "C 12.89 6.23 28.66", "C 14.15 6.46 29.49", "H 3.18 9.54 11.68", "H 1.67 10.50 11.93", "H 3.16 12.41 12.79", "H 4.58 11.43 12.39", "H 3.47 9.62 14.01", "H 2.64 11.04 14.71", "H 5.67 10.71 14.29", "H 4.91 12.09 15.12", "H 4.05 10.55 16.90", "H 4.69 9.15 16.02", "H 7.03 10.03 16.30", "H 6.40 11.43 17.19", "H 6.08 8.48 18.04", "H 5.43 9.87 18.92", "H 7.76 10.76 19.26", "H 8.42 9.39 18.35", "H 7.49 7.79 20.05", "H 6.78 9.14 20.95", "H 9.79 8.76 20.44", "H 9.07 10.10 21.34", "H 8.84 7.12 22.10", "H 8.11 8.46 23.00", "H 11.13 8.10 22.53", "H 10.39 9.43 23.43", "H 10.16 6.45 24.18", "H 9.42 7.78 25.07", "H 12.45 7.42 24.63", "H 11.71 8.76 25.52", "H 11.48 5.78 26.28", "H 10.72 7.11 27.15", "H 13.00 8.12 27.60", "H 13.75 6.76 26.75", "H 12.00 6.50 29.27", "H 12.78 5.16 28.43", "H 14.26 7.53 29.77", "H 15.05 6.18 28.91", "H 14.15 5.87 30.42", "O -4.16 3.63 10.41", "S -3.80 4.03 11.81", "O -4.95 4.08 12.68", "O -3.04 5.34 11.75", "C -2.68 2.83 12.53", "C -2.30 3.29 13.94", "C -1.29 2.35 14.61", "C -0.99 2.77 16.05", "C 0.09 1.91 16.71", "C 0.33 2.22 18.18", "C 1.43 1.35 18.80", "C 1.64 1.58 20.29", "C 2.74 0.69 20.88", "C 2.94 0.87 22.39", "C 4.05 -0.00 22.96", "C 4.24 0.17 24.47", "C 5.37 -0.69 25.04", "C 5.55 -0.53 26.55", "C 6.69 -1.37 27.12", "C 6.86 -1.22 28.63", "C 8.02 -2.05 29.19", "C 8.18 -1.91 30.70", "H -1.81 2.74 11.87", "H -3.25 1.88 12.53", "H -3.21 3.37 14.56", "H -1.85 4.30 13.88", "H -0.36 2.36 14.02", "H -1.68 1.32 14.61", "H -0.67 3.83 16.07", "H -1.92 2.72 16.65", "H -0.18 0.84 16.60", "H 1.04 2.04 16.15", "H 0.59 3.29 18.31", "H -0.61 2.07 18.74", "H 2.38 1.53 18.26", "H 1.18 0.28 18.63", "H 0.69 1.39 20.83", "H 1.89 2.64 20.48", "H 3.69 0.90 20.36", "H 2.50 -0.37 20.67", "H 3.16 1.94 22.60", "H 1.99 0.65 22.91", "H 5.00 0.23 22.44", "H 3.83 -1.07 22.74", "H 4.44 1.23 24.69", "H 3.29 -0.08 24.98", "H 6.32 -0.44 24.53", "H 5.17 -1.76 24.81", "H 5.73 0.54 26.78", "H 4.60 -0.79 27.06", "H 7.63 -1.10 26.61", "H 6.51 -2.44 26.87", "H 5.92 -1.52 29.14", "H 7.02 -0.16 28.88", "H 7.87 -3.11 28.93", "H 8.96 -1.74 28.69", "H 7.27 -2.24 31.23", "H 8.36 -0.86 30.99", "H 9.02 -2.51 31.08", "H 1.00 5.88 9.27", "H -0.44 3.66 10.08", "H -2.45 8.39 9.81"]}, "run_times": ["rev-vdW-DF2 relaxation of a molecule in VASP, with the learned potential PET-MAD-S choosing the steps, 3 runs (60 atoms): 833 to 1,070 s each on 32 vCPUs (AMD EPYC).", "single points of a molecule in VASP, in rev-vdW-DF2, optB88-vdW, BEEF-vdW (60 atoms): 626 s on 32 vCPUs (AMD EPYC).", "single points of a molecule in VASP, in r²SCAN+rVV10 (60 atoms): 760 s on 32 vCPUs (AMD EPYC).", "search over packings with the learned potential PET-MAD-S and D3, 36 runs (84 to 240 atoms): 517 to 3,773 s each on 32 vCPUs (AMD EPYC, Intel Xeon).", "rev-vdW-DF2 relaxation in VASP, with the learned potential PET-MAD-S choosing the steps, 14 runs (60 to 240 atoms): 585 to 3,871 s each on 32 vCPUs (AMD EPYC, Intel Xeon).", "single points in VASP, in rev-vdW-DF2, optB88-vdW, BEEF-vdW, 4 runs (60 to 240 atoms): 1,257 to 1,956 s each on 32 vCPUs (AMD EPYC, Intel Xeon).", "single points in VASP, in r²SCAN+rVV10, 4 runs (60 to 240 atoms): 3,935 to 6,863 s each on 32 vCPUs (AMD EPYC, Intel Xeon).", "single points in VASP, in rev-vdW-DF2, with spin, 3 runs (120 to 240 atoms): 965 to 2,341 s each on 32 vCPUs (AMD EPYC, Intel Xeon).", "search over packings with the learned potential PET-MAD-S and D3, 18 runs (72 to 120 atoms): 237 to 663 s each on 16 vCPUs (AMD EPYC, Intel Xeon)."]}